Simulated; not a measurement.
{"series": "Core-level shifts of the host's atoms around a guest on a site of B next to O on a site of N in cubic BN", "what_changes": "the guest and the charge, and with them at times the shape or the kind of site", "about": "These values are gathered from the members' own records, and the series may have further members that aren't given here. A pair of members is compared in the methods that have both. The methods disagree on it if two put it in opposite orders, each by more than any stated margin, and it's otherwise too close to tell if one is within that margin. Signs are counted likewise. A percentage is null where the mean size is within the margin. Agreement between methods doesn't show that they're right.", "quantities": [{"quantity": "the N 1s shift of any N that is bonded to H, or else of the defect's own N, or else of the one whose bonds it changes most, or if our count of bonds finds none, of the one within 5.5 Å that has the largest initial-state shift, against its own site in the perfect crystal (or, if it's on none, the mean of the sites), in eV", "methods_and_checks": ["Each is a ΔSCF shift in VASP, with a whole core hole, on r²SCAN's structure in a cell of 216 sites, and is positive for a higher binding energy. A small v is a vacancy. This method missed its lab check: r²SCAN's shifts of hosts' atoms were a mean 56% off those measured for the same bonds at surfaces, at interfaces and in films, mostly too large at charged defects and too small at neutral ones, and its shifts of guests were 89% off. That of Si–H in silicon had the wrong sign, and no metal's line was checked."], "members": [{"member": "Be_B–O_N(0)", "note": "The N is on or near a site of its own, 1.6 Å from the nearest part of the defect, and has 3 B at 1.52 to 1.54 Å and 1 Be at 1.63 Å.", "r²SCAN": -0.92, "HSE06": -0.95, "PBEsol": -0.91}, {"member": "C_B–O_N(0)", "note": "The N is on or near a site of its own, 1.5 Å from the nearest part of the defect, and has 1 C at 1.46 Å and 3 B at 1.54 to 1.58 Å.", "r²SCAN": 0.71, "HSE06": 0.68, "PBEsol": 0.75}, {"member": "Mg_B–O_N(0)", "note": "The N is on or near a site of its own, 1.8 Å from the nearest part of the defect, and has 3 B at 1.50 to 1.51 Å and 1 Mg at 1.82 Å.", "r²SCAN": -1.39, "HSE06": -1.45, "PBEsol": -1.39}], "agreement": {"margin": 0.1, "all methods": {"on_each_member's_sign": {"agree": 3, "disagree": 0}, "on_each_pair's_order": {"agree": 3, "disagree": 0}}, "HSE06 against r²SCAN": {"on_each_member's_sign": {"agree": 3, "disagree": 0}, "on_each_pair's_order": {"agree": 3, "disagree": 0}, "mean_difference": -0.04, "mean_absolute_difference_as_percent_of_the_mean_size": 4.0, "mean_absolute_difference_in_changes_between_members_as_percent_of_their_mean_size": 1.4}, "PBEsol against r²SCAN": {"on_each_member's_sign": {"agree": 3, "disagree": 0}, "on_each_pair's_order": {"agree": 3, "disagree": 0}, "mean_difference": 0.0167, "mean_absolute_difference_as_percent_of_the_mean_size": 1.7, "mean_absolute_difference_in_changes_between_members_as_percent_of_their_mean_size": 1.9}}}]}